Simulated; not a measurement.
{"series": "Local modes of Cl_S–H_i(0) across hosts", "what_changes": "the host", "about": "These values are gathered from the members' own records, and the series may have further members that aren't given here. A pair of members is compared in the methods that have both. The methods disagree on it if two put it in opposite orders, each by more than any stated margin, and it's otherwise too close to tell if one is within that margin. Signs are counted likewise. A percentage is null where the mean size is within the margin. Agreement between methods doesn't show that they're right.", "quantities": [{"quantity": "the harmonic wavenumber of the highest local vibrational mode of the defect's light atoms and their neighbours, in cm⁻¹", "methods_and_checks": ["Plane-wave PAW DFT in VASP, by finite displacements, in cells of 64 to 224 sites. Each method relaxes the defect itself, on one fixed lattice. A mode counts as local only outside the host's phonon bands, so a defect with none may still vibrate faster than one whose mode lies in a gap between them. Another method's value is for the mode that is highest in r²SCAN, though it may not be that method's own highest. It's r²SCAN's value times their ratio, which may be from a smaller cell or fewer k-points. A small v is a vacancy. For modes of H, r²SCAN passed a check against 43 measured lines, mostly stretches, in Si, Ge, III–V and II–VI compounds and oxides. Taking the anharmonic fundamental where one is given, it was 3.3% off on average and 12% at worst, and its changes between defects in one host were 15% off, with the right sign in all 61 that were over 3%. Ten of those stretches have only a harmonic value, which was 5% too high on average. With the same anharmonic shifts, HSE06 was about 4% off (mostly too high), PBEsol 6% (mostly too low) and RPBE 3%."], "members": [{"member": "bulk 2H-MoS₂", "note": "In r²SCAN it lies 348% above the host's phonon bands. The light atom with the largest share is H (99%), which is nearest to Mo at 1.62 Å and Cl at 1.86 Å.", "r²SCAN": 2134.0, "HSE06": 2182.0, "PBEsol": 2037.0, "RPBE": 2082.0}, {"member": "bulk 2H-WS₂", "note": "In r²SCAN it lies 420% above the host's phonon bands. The light atom with the largest share is H (100%), which is nearest to W at 1.62 Å and Cl at 1.85 Å.", "r²SCAN": 2338.0, "HSE06": 2371.0, "PBEsol": 2218.0, "RPBE": 2267.0}, {"member": "zinc-blende ZnS", "note": "In r²SCAN it lies 366% above the host's phonon bands. The light atom with the largest share is H (99%), which is nearest to Zn at 1.70 Å and Zn at 1.70 Å.", "r²SCAN": 1639.0, "HSE06": 1649.0, "PBEsol": 1568.0, "RPBE": 1618.0}], "agreement": {"margin": 10.0, "all methods": {"on_each_member's_sign": {"agree": 3, "disagree": 0}, "on_each_pair's_order": {"agree": 3, "disagree": 0}}, "HSE06 against r²SCAN": {"on_each_member's_sign": {"agree": 3, "disagree": 0}, "on_each_pair's_order": {"agree": 3, "disagree": 0}, "mean_difference": 30.3, "mean_absolute_difference_as_percent_of_the_mean_size": 1.5, "mean_absolute_difference_in_changes_between_members_as_percent_of_their_mean_size": 5.4}, "PBEsol against r²SCAN": {"on_each_member's_sign": {"agree": 3, "disagree": 0}, "on_each_pair's_order": {"agree": 3, "disagree": 0}, "mean_difference": -96.0, "mean_absolute_difference_as_percent_of_the_mean_size": 4.7, "mean_absolute_difference_in_changes_between_members_as_percent_of_their_mean_size": 7.0}, "RPBE against r²SCAN": {"on_each_member's_sign": {"agree": 3, "disagree": 0}, "on_each_pair's_order": {"agree": 3, "disagree": 0}, "mean_difference": -48.0, "mean_absolute_difference_as_percent_of_the_mean_size": 2.4, "mean_absolute_difference_in_changes_between_members_as_percent_of_their_mean_size": 7.2}}}]}